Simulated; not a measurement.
{"title": "Diffusion of Sb through ZrN, as an interstitial", "series": ["Guests in ZrN, between the sites", "Sb in conducting nitrides, between the sites"], "method": "Plane-wave PAW DFT in our DFT code, in a neutral periodic cell of the ideal crystal, of fixed size, at 0 K, with no zero-point energy or spin–orbit coupling. The learned potential PET-OMat-S 1.0 proposed starting structures, and gives none of the values. r²SCAN relaxed them with quicker settings: a 2×2×2 k-mesh, a smearing of 0.2 eV, coarser grids, larger cores for a host's late metals, and plane waves that fade out around 390 eV. r²SCAN's energies are single points at those structures, on a 6×6×6 mesh (interpolated from a coarser one) with that cutoff at 510 eV and a search for lower electronic and magnetic states, and are extrapolated from a smearing of 0.1 eV to none. PBEsol, RPBE and optB86b-vdW gave single points on the coarse mesh, with spin only where r²SCAN has moments and with those structures stretched to each one's own lattice, and take r²SCAN's correction for the mesh.", "search": "The potential found 11 forms and tried 93 paths between them. r²SCAN then made 17 relaxations, screened the saddles that could matter by single points, and made 16 climbing-image elastic bands, from bent starts. No saddle's vibrations were calculated. The search lets the guest push out a host atom that stays near, but adds no other defect to the ideal crystal. This is diffusion through the perfect lattice, while in a real film grain boundaries are often much faster.", "definitions": "The migration barrier is the highest saddle of the lowest path found on which the guest can travel without end, over the defect's lowest form. The highest saddle over the guest's own element is the solution energy plus the barrier. The guest comes from rhombohedral Sb. A relaxation volume is by how much the defect would swell a free crystal, and directions are on the conventional cell's three axes.", "known_errors": "Interstitials' barriers in compounds haven't been checked against measurements. In tests, a final mesh 1.6 times as dense moved 9 barriers by 0.01 eV on average (0.4% of their size, and 0.03 eV at most), and 21 vacancies' formation energies by 0.03 eV on average (1.4% of their size, and 0.13 eV at most). Cells of twice the size moved 14 barriers by 0.09 eV on average (3.0% of their size, and 0.39 eV at most), and 12 vacancies' formation energies by 0.07 eV on average (2.3% of their size, and 0.29 eV at most). VASP in our DFT code's place moved 7 barriers by 0.01 eV on average (0.3% of their size, and 0.02 eV at most), and 4 vacancies' formation energies by 0.01 eV on average (0.3% of their size, and 0.02 eV at most). The search can miss a lower path or form. Of 53 routes that a test searched again, twice as hard and with other potentials, 4 ended with a saddle or a resting form over 0.1 eV lower, and 2 with one that much higher, by up to 23% of the barrier. ", "host": {"name": "ZrN", "structure": "rock salt", "space_group": "Fm-3m (225)", "r²SCAN lattice constants, Å": [4.586, 4.586, 4.586], "r²SCAN bulk modulus, GPa": 262, "supercell": "128 sites, at least 12.97 Å from their images", "formation energy, eV per atom": {"r²SCAN": -1.94, "PBEsol": -1.94, "RPBE": -1.54, "optB86b-vdW": -1.95}, "r²SCAN mean Bader charges, e": {"Zr": 1.98, "N": -1.98}, "r²SCAN chemical potentials, in eV from the pure elements'": {"Zr-rich (where N vacancies cost nothing)": {"Zr": -0.4, "N": -3.48}, "N-rich (where Zr vacancies cost nothing)": {"Zr": -2.62, "N": -1.26}}}, "values": {"migration barrier, eV": {"r²SCAN": 3.26, "PBEsol": 2.94, "RPBE": 2.93, "optB86b-vdW": 2.99}, "solution energy, eV": {"r²SCAN": 11.9, "PBEsol": 12.24, "RPBE": 11.47, "optB86b-vdW": 12.01}, "highest saddle over the guest's own element, eV": {"r²SCAN": 15.16, "PBEsol": 15.18, "RPBE": 14.4, "optB86b-vdW": 15.0}, "directions": "That barrier is for travel in all three dimensions.", "with the guest never resting on a host atom's site": {"lowest such form over the lowest of all, eV": {"r²SCAN": 3.08, "PBEsol": 2.82, "RPBE": 2.84, "optB86b-vdW": 2.87}, "migration barrier from that form, eV": {"r²SCAN": 0.22, "PBEsol": 0.2, "RPBE": 0.16, "optB86b-vdW": 0.2}}, "agreement": "r²SCAN, PBEsol, RPBE and optB86b-vdW put the migration barrier from 2.93 to 3.26 eV, a spread of 10% of r²SCAN's value."}, "rates": {"about": "Each is log₁₀ of a rate in s⁻¹, as ν exp(−E/kT) with that functional's energy. ν is 7.2 THz, the frequency in a sine-shaped well of the limiting hop's r²SCAN height, length and mass. That leaves out the entropy and the number of equivalent hops, which can add two or more decades, and an error of 0.1 eV is 0.75 decades at 400 °C.", "one interstitial's passages over the highest saddle": {"100 °C": {"r²SCAN": -31.2, "PBEsol": -26.8, "RPBE": -26.7, "optB86b-vdW": -27.5}, "400 °C": {"r²SCAN": -11.5, "PBEsol": -9.1, "RPBE": -9.1, "optB86b-vdW": -9.5}, "800 °C": {"r²SCAN": -2.4, "PBEsol": -0.9, "RPBE": -0.9, "optB86b-vdW": -1.2}}}, "the lowest form, in r²SCAN": {"form": "The guest is on a site of N, 0.06 Å from its centre. An atom of N (3.8 Å from the guest) lies off the sites, 1.98 Å from an atom of Zr.", "guest's nearest atoms' distances, Å": {"Zr": [2.57, 2.58, 2.58, 2.59, 2.59, 2.59], "N": [3.24, 3.29, 3.29, 3.29, 3.29, 3.31, 3.31, 3.32, 3.32, 3.33, 3.33]}, "guest's Bader charge, e": -1.4, "guest's Bader volume, Å³": 23.1, "guest's moment, μB": 0.0, "relaxation volume, Å³": 37.5, "atoms around the guest (x y z from it, Å)": "Zr 0.15 0.15 -2.56; Zr 0.08 -2.58 0.08; Zr -2.58 0.08 0.08; Zr 0.07 0.07 2.59; Zr 0.05 2.59 0.02; Zr 2.59 0.05 0.02; N -2.29 -2.29 0.03; N -2.52 0.23 -2.10; N 0.23 -2.52 -2.10; N -2.27 0.03 2.37; N 0.03 -2.27 2.37; N -2.30 2.38 0.04; N 2.38 -2.31 0.04; N 0.05 2.38 -2.31; N 2.38 0.05 -2.31; N 0.03 2.36 2.35; N 2.36 0.03 2.35; N 2.37 2.37 0.03"}, "the highest saddle, in r²SCAN": {"on a hop in which": "an atom of N moves 1.44 Å and the guest moves 1.42 Å", "guest's nearest atoms' distances, Å": {"N": [2.02, 2.3], "Zr": [2.43, 2.43]}, "guest's Bader charge, e": 0.02, "guest's Bader volume, Å³": 17.4, "guest's moment, μB": 0.0, "relaxation volume, Å³": 36.8, "atoms around the guest (x y z from it, Å)": "N -1.42 1.42 -0.17; N 1.63 -1.63 -0.02; Zr 2.04 1.32 -0.03; Zr -1.32 -2.04 -0.03; Zr -0.91 0.92 2.35; Zr -0.90 0.90 -2.39; N 1.58 0.94 2.30; N -0.94 -1.58 2.31; N -0.95 -1.57 -2.35; N 1.57 0.95 -2.36; Zr 1.43 -1.44 2.25; Zr 1.41 -1.41 -2.28; Zr -0.79 3.32 -0.02; Zr -3.32 0.79 -0.02"}, "path": {"about": "Energies here are r²SCAN's with the quicker settings, over form A, which is the lowest with the final ones. These hops can be repeated without end, and each round advances the guest by 1.62 Å along [1 0 -1] on average.", "forms": {"A": {"energy, eV": 0.0, "form": "The guest is on a site of N, 0.06 Å from its centre. An atom of N (3.8 Å from the guest) lies off the sites, 1.98 Å from an atom of Zr."}, "B": {"energy, eV": 0.18, "form": "The guest is on a site of N, 0.2 Å from its centre. Empty or shared site: N (3.0 Å from the guest). An atom of N (3.1 Å from the guest) lies off the sites, 1.37 Å from an atom of N. An atom of N (3.1 Å from the guest) lies off the sites, 1.37 Å from an atom of N."}, "C": {"energy, eV": 0.76, "form": "The guest is on a site of N, 0.0 Å from its centre. Empty or shared site: N (3.2 Å from the guest). An atom of N (2.5 Å from the guest) lies off the sites, 1.4 Å from an atom of N. An atom of N (3.9 Å from the guest) lies off the sites, 1.4 Å from an atom of N."}, "D": {"energy, eV": 0.33, "form": "The guest is on a site of N, 0.24 Å from its centre. An atom of N lies off the sites, 2.05 Å from the guest."}, "E": {"energy, eV": 3.29, "form": "The guest lies off the sites, 1.61 Å from the nearest. Empty or shared sites: Zr (1.6 Å from the guest), Zr (1.6 Å from the guest). An atom of Zr (2.4 Å from the guest) lies off the sites, 2.05 Å from an atom of N. An atom of Zr (2.4 Å from the guest) lies off the sites, 2.05 Å from an atom of N."}}, "hops": [{"from": "B", "to": "C", "in which": "an atom of N moves 0.98 Å and an atom of N moves 0.97 Å", "top, eV": 1.04}, {"from": "C", "to": "D", "in which": "an atom of N moves 1.46 Å", "top, eV": 1.61}, {"from": "D", "to": "E", "in which": "an atom of N moves 1.44 Å and the guest moves 1.42 Å", "top, eV": 3.29}, {"from": "E", "to": "D", "in which": "an atom of N moves 1.44 Å and the guest moves 1.42 Å", "top, eV": 3.29}, {"from": "D", "to": "C", "in which": "an atom of N moves 1.46 Å", "top, eV": 1.61}, {"from": "C", "to": "B", "in which": "an atom of N moves 0.98 Å and an atom of N moves 0.97 Å", "top, eV": 1.04}]}, "run_times": ["r²SCAN relaxation of the perfect supercell, in our DFT code (128 atoms): 57 s on 16 vCPUs (AMD EPYC).", "r²SCAN single points at the full cutoff, on the fine mesh with a search for lower electronic states, and on the coarse mesh, in our DFT code (128 atoms): 1,172 s on 16 vCPUs (Intel Xeon).", "single points in PBEsol, RPBE, optB86b-vdW, in our DFT code (128 atoms): 121 s on 8 vCPUs (AMD EPYC).", "relaxations of a reference crystal or molecule in each functional, in our DFT code, 8 runs (2 to 6 atoms): 6 to 54 s each on 8 vCPUs (AMD EPYC).", "a search for forms and paths with the learned potential PET-OMat-S 1.0, which only proposes structures (129 atoms): 1,775 s on 8 vCPUs (AMD EPYC).", "a stretch of the search for the lowest path, which is many r²SCAN relaxations and elastic bands, in our DFT code (129 atoms): 374 s on one H100.", "r²SCAN single points at the full cutoff, on the fine mesh with a search for lower electronic states, and on the coarse mesh, in our DFT code, 5 runs (129 atoms): 31 to 35 s each on one H100.", "single points in PBEsol, RPBE, optB86b-vdW, in our DFT code (129 atoms): 28 s on one H100."]}